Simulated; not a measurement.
{"formula": "NbNi12Si3", "space_group": "P4/mmm", "property": "Bader charges", "method": {"name": "r²SCAN, with Bader's analysis of the density", "program": "our DFT code", "known_error": "In our tests on over 100 crystals, our DFT code's and VASP's mean charges of an element differed by 0.01 e in the median, and by about 0.3 e at most, in perchlorates, where our DFT code's match a calculation with all the electrons."}, "notes": ["Sites are numbered by element in the order of the structure's list, and are given only where an element's atoms differ by 0.05 e or more.", "A Bader charge is not an oxidation state: in a salt it's usually smaller, and in an alloy it also counts how the atoms share the space.", "Our own script averages the atoms' charges, and gives any maximum of the density on a bond between two like atoms of a non-metal or metalloid to those atoms.", "Electrons between the atoms, as in an electride, count as an atom's unless the density has a maximum there."], "values": {"mean_charges_e": {"Nb": 1.28, "Ni": -0.21, "Si": 0.4}, "charges_of_unlike_sites_e": {"Ni1": -0.44, "Ni2": -0.12, "Ni3": -0.13, "Ni4": -0.26, "Ni5": -0.16}, "mean_basin_volumes_Å3": {"Nb": 11.8, "Ni": 10.7, "Si": 11.0}}, "structure": {"cell": {"a": 3.523, "c": 13.948}, "sites": [["Nb", "1a", 0, 0, 0], ["Ni", "1c", 0.5, 0.5, 0], ["Ni", "1d", 0.5, 0.5, 0.5], ["Ni", "2h", 0.5, 0.5, 0.2551], ["Ni", "4i", 0, 0.5, 0.1329], ["Ni", "4i", 0, 0.5, 0.3775], ["Si", "1b", 0, 0, 0.5], ["Si", "2g", 0, 0, 0.2583]], "relaxed_in": "r²SCAN", "starting_structure": "a guess, made by putting other elements into a known structure and scaling its cell"}, "ground_state": {"method": "r²SCAN", "program": "our DFT code", "energy_above_hull_meV_per_atom": 15, "magnetic_order": "none"}, "run_times": {"this_property": ["Our DFT code, r²SCAN single point with Bader charges (16 atoms, 1,200 k-points): 55 s on 16 vCPUs (Intel Xeon)."]}}